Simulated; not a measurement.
{"formula": "LaMgIrIn3", "space_group": "Pmma", "property": "plasma frequency and Fermi velocity", "method": {"name": "r²SCAN", "program": "The DFT code and BoltzTraP2 26.3.1", "known_error": "In our tests on 28 metals, its plasma frequencies missed the measured ones by 13% in the median and were mostly too high, most of all in the magnets Fe and FeSn, at 1.7 and 2.6 times the measured."}, "notes": ["BoltzTraP2 interpolated the bands from 858 irreducible k-points. The sums over the Fermi surface are at 300 K, without spin–orbit coupling. The plasma frequency is Drude's, unscreened. All electrons are taken to have one mean free path λ, which isn't calculated. Correlations that make electrons heavier are left out."], "values": {"plasma_frequency_eV": 3.49, "rms_fermi_velocity_1e5_m_per_s": 4.99, "resistivity_times_mean_free_path_1e-16_ohm_m2": 21.8, "lowest_plasma_frequency_eV": 3.37, "highest_plasma_frequency_eV": 3.66, "resistivity_times_mean_free_path_along_best_axis_1e-16_ohm_m2": 20.5, "resistivity_times_mean_free_path_along_worst_axis_1e-16_ohm_m2": 22.9}, "structure": {"cell": {"a": 8.396, "b": 4.392, "c": 7.473}, "sites": [["La", "2e", 0.25, 0, 0.3962], ["Mg", "2a", 0, 0, 0], ["Ir", "2e", 0.25, 0, 0.7918], ["In", "2f", 0.25, 0.5, 0.0505], ["In", "4j", 0.0582, 0.5, 0.6967]], "relaxed_in": "r²SCAN", "starting_structure": "a guess, made by putting other elements into another crystal's structure, and relaxing or resizing it with learned potentials"}, "ground_state": {"method": "r²SCAN", "program": "dft", "energy_above_hull_meV_per_atom": 0, "magnetic_order": "none"}, "notes_on_the_results": {"notes": ["The plasma frequency is 3.66 eV along b, 3.43 along c and 3.37 along a, with a root mean square of 3.49. On their own k-mesh, these sums have 0.43 states per eV and atom at the Fermi level.", "The resistivity times λ is 20.5 × 10⁻¹⁶ Ω m² along b, 22.0 along c and 22.9 along a, with a harmonic mean of 21.8."]}, "run_times": {"this_property": ["r²SCAN single point with band energies, 7 runs (12 atoms, 168 k-points): from 10 s (bands at 60 k-points) to 39 s (bands at 858 k-points) on 16 vCPUs (AMD EPYC), summing to 2.6 min.", "BoltzTraP2, band interpolation and Boltzmann transport, 4 runs (12 atoms, 5 bands): from 3 s (60 irreducible k-points) to 8 s (858 irreducible k-points) on 4 vCPUs (AMD EPYC), summing to 20 s.", "Together these used 43 vCPU-minutes."]}}